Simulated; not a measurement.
{"reaction": "TiI4 + SiHCl → Ti(SiHClI)I3", "what": "Insertion in the gas: SiHCl inserts into the Ti–I bond.", "about": "One reaction of two uncharged molecules in the gas. The first is a precursor for atomic layer or chemical vapour deposition, a fragment of one or the product of its earlier exchanges, and the other a co-reactant, etchant, by-product or radical that it may meet. Such reactions run where doses overlap, and are only analogues of those on a surface. The reaction was listed by rule, so the same pair may react faster in another way, and its molecules may never have been made. Each is taken as a monomer, though some, such as BH3 and many of Al's, dimerise. Formulas show which atoms are joined, and no multiple bonds.", "method": {"program": "PySCF 2.15.1, in Gaussian basis sets with density fitting. Elements beyond Kr have scalar-relativistic core potentials, and lighter ones no relativity.", "search": "The learned potential OrbMol-v2 searched each molecule's shapes, conformers and spins. It sought the path from random guesses with the bonds half made, and by drawing the free molecules together, and followed each saddle down on both sides. Isomers of one complex are taken to interconvert freely.", "structures": "The lowest few forms of each molecule and the lowest path's saddles were relaxed in ωB97X-D3(BJ), in def2-TZVP with def2-SVP on C and H. So were that path's intermediates, and the reactants' complex and the deepest one where the potential binds them by over 34 kJ/mol, in one whole spin. That functional also gave the harmonic vibrations (by finite differences), the dipoles, the Mayer bond orders and the Hirshfeld charges, whose free atoms are spherical, spin-restricted Hartree–Fock ones.", "energies": "Single points on those structures in def2-TZVPD, with no counterpoise correction. ωB97M-V is the main method, and each molecule has the spin that is lowest in it. Open shells are unrestricted, and so is a singlet saddle, pair's complex or molecule with a partly filled d shell, where ωB97X-D3(BJ) finds that lower. Those states were tested for stability only in that functional, from which the others start. The d⁰ molecules of Cr, Ru and Os were tested too, unless a doubt says otherwise, but are taken as open shells only where all four functionals prefer that by 8 kJ/mol or more, since exact exchange favours it. Other singlet molecules are restricted and untested. r²SCAN has no exact exchange, and usually puts barriers too low. Spin–orbit coupling is left out, but for the levels of free O, OH and halogen atoms, which are from separate first-order PBE0 runs in our DFT code.", "CCSD(T)": "On restricted Hartree–Fock orbitals with a frozen core, in def2-TZVPP, plus MP2's change on going to def2-QZVPP. It isn't extrapolated to a complete basis. Transition metals' outer s and p shells, and the d shells of Ga to Br and In to I, are correlated in these valence bases with no counterpoise correction, which overbinds their saddles and complexes (by up to 26 kJ/mol, or 39%, in a few tests in MP2).", "thermal_terms": "Ideal gases at 1 bar, of rigid rotors with unscaled harmonic vibrations, each in one conformer. The entropy of modes under about 100 cm⁻¹ is damped by Grimme's formula. All the methods share these terms.", "rates": "Transition-state theory from the free reactants over each saddle, with Eckart's tunnelling. That is in series with their meeting, as hard spheres 5 Å across, and with the products' parting, by detailed balance with such a meeting (or for a single product, with its falling apart at kT/h). They're forward rates, in the limit of high pressure, with any complex in a steady state. An error of 10 kJ/mol changes one eightfold at 300 °C. The shared entropies' error can be tenfold too, and isn't in the spread."}, "known_errors": ["Against measurements on small molecules, ωB97M-V missed three of our five marks. Its reaction enthalpies are off by 7 kJ/mol on average (8%) in 27 cases with no transition metal, which passed, and by 20 (24%) in 14 with one, which missed. Its 16 rates of abstraction are off threefold on average, which passed. Its 12 other rates are off twentyfold, and their changes between like cases by 106%, which missed. The worst are its only two of transition metals: Ti(NMe2)4 with NH3 is ten million times too slow, for no known reason, and Fe(CO)4 with H2, which changes spin, 20,000 times too fast. Its 20 activation energies are off by 7 kJ/mol (42%), which missed. In that order CCSD(T), which lacks that Ti case, is off by 6%, 16%, elevenfold, eightfold and 21%. Four more cases have no calculated rate. Nearly all the rates are of silanes and germanes, and none is of Mo, W, Ru, Rh or Ir, nor of an exchange between centres, a silylation, an addition to an oxo or a transfer of O.", "In 47 random cases with a rate, most of them small, a separate search from other random starts gave one over ten times higher in 1 (2%), by 300,000 times, and over ten times lower in 2.", "DFT refines only the potential's lowest saddle for a stage, unless that fails. "], "molecules": {"TiI4": {"spin": "singlet", "reacting_bonds": ["Ti–I 2.49 Å, order 1.33"], "dipole_D": 0.0, "symmetry_number": 12}, "SiHCl": {"spin": "singlet", "dipole_D": 1.05, "symmetry_number": 1}, "Ti(SiHClI)I3": {"spin": "singlet", "reacting_bonds": ["Ti–Si 2.49 Å, order 0.91", "Si–I 2.42 Å, order 1.15"], "dipole_D": 1.82, "symmetry_number": 1}}, "the_parted_bond_in_the_product": "Ti–I 3.98 Å, order 0.07", "reaction_enthalpy_at_298_K_kJ_mol": {"ωB97M-V": -127.8, "PBE0-D3(BJ)": -139.0, "r²SCAN-D4": -124.1, "CCSD(T)": -115.0, "range": "24.0 kJ/mol, 19% of their mean size", "signs": "agree"}, "of_which_zero_point_kJ_mol": 9.7, "reaction_entropy_at_298_K_J_mol_K": -151.0, "ωB97M-V_reaction_free_energy_at_1_bar_kJ_mol": {"100 °C": -70.6, "200 °C": -54.4, "300 °C": -38.1, "400 °C": -21.9}, "paths": [{"whole_spin": "singlet", "tries": 192, "path": "The lowest that one search found. A lower one may exist.", "another_search": "Those tries were in two searches, of which the other gave a path that DFT didn't confirm whole.", "stages": [{"saddle_between": "the reactants' complex and an intermediate with both the old and the new bonds, by descents in DFT", "imaginary_mode_cm-1": "31i", "enthalpy_over_the_free_reactants_at_298_K_kJ_mol": {"ωB97M-V": -16.3, "PBE0-D3(BJ)": -32.7, "r²SCAN-D4": -30.3, "CCSD(T)": -19.5, "range": "16.4 kJ/mol, 66% of their mean size", "signs": "agree"}, "of_which_zero_point_kJ_mol": 4.4, "entropy_at_298_K_J_mol_K": -148.6, "parting": ["Ti–I 2.53 Å, order 1.16"], "forming": ["Ti–Si 4.74 Å, order 0.03", "Si–I 2.93 Å, order 0.37"], "charge_on_the_first_reactants_atoms_e": 0.18, "structure_Å": "Ti 0.00 0.00 0.00; I 0.40 2.38 0.61; I -2.40 -0.40 -0.34; I 0.82 -1.48 1.88; I 1.26 -0.56 -2.07; Si -1.09 -3.02 3.48; H -0.36 -4.18 2.83; Cl -2.72 -3.04 2.15"}, {"no_saddle_in_DFT": "The potential has one between an intermediate with both the old and the new bonds and the product. DFT converged one from it, but its descents didn't reach those minima.", "electronic_energy_of_the_potentials_saddle_over_the_free_reactants_kJ_mol": {"ωB97M-V": -133.0, "PBE0-D3(BJ)": -149.7, "r²SCAN-D4": -139.6, "range": "16.7 kJ/mol, 12% of their mean size", "signs": "agree"}}], "lowest_complexes_found": [{"what": "the reactants' complex", "enthalpy_over_the_free_reactants_at_298_K_kJ_mol": {"ωB97M-V": -65.4, "PBE0-D3(BJ)": -89.9, "r²SCAN-D4": -79.0, "range": "24.5 kJ/mol, 31% of their mean size", "signs": "agree"}, "entropy_at_298_K_J_mol_K": -153.7, "parting": ["Ti–I 2.64 Å, order 0.86"], "forming": ["Ti–Si 3.17 Å, order 0.26", "Si–I 2.64 Å, order 0.70"], "other_bonds_between_the_two": ["Ti–H 1.89 Å, order 0.36"], "charge_on_the_first_reactants_atoms_e": 0.1}]}], "rates": {"caution": "Some of these results are doubtful; see the notes after them.", "°C": [100, 200, 300, 400], "log10_rate_constant_cm3_per_molecule_and_s": {"ωB97M-V": [-12.0, -12.4, -12.6, -12.8], "PBE0-D3(BJ)": [-9.9, -10.6, -11.2, -11.5], "r²SCAN-D4": [-10.2, -10.9, -11.4, -11.7], "CCSD(T)": [-11.6, -12.1, -12.3, -12.5], "range": [2.1, 1.8, 1.4, 1.3]}, "ωB97M-V_log10_chance_per_collision": [-2.5, -2.9, -3.2, -3.4], "ωB97M-V_limited_at_300_°C_by": "a saddle", "ωB97M-V_tunnelling_factor_at_the_highest_saddle": [1.0, 1.0, 1.0, 1.0], "notes_on_the_results": {"caution": ["The other search's path has no rate, and may lie lower, so the real rate may be far higher than the one given."]}}, "doubts": ["A single product has to lose its energy in collisions, so at a reactor's low pressure the rate can be far lower, or the product may fall apart in another way.", "Some of these results are doubtful; see the notes after them."], "notes_on_the_results": {"doubts": ["TiI4 didn't converge in PW6B95-D3(BJ).", "A stage of the singlet path has no saddle in DFT, and its rate takes that stage to be no bottleneck.", "Only one of the two searches found the lowest saddle on the potential, which isn't the one here, and it found no other near it. So this pair's saddles are easily missed, and a far lower one may exist.", "Its highest saddle lies below the free reactants in electronic energy, where transition-state theory overstates the rate. No barrier was sought on the way into the complex before it.", "The other search's path has no rate, and may lie lower, so the real rate may be far higher than the one given."]}, "run_times": ["search over shapes, conformers and spins, with the learned potential OrbMol-v2, 3 runs (3 to 8 atoms): 14 to 22 s each on 4 vCPUs (AMD EPYC).", "ωB97X-D3(BJ) relaxations and vibrations, and single points in four functionals, in PySCF (5 atoms): 1,523 s on 8 vCPUs (Intel Xeon).", "ωB97X-D3(BJ) relaxations and vibrations, and single points in four functionals, in PySCF (3 atoms): 33 s on 4 vCPUs (AMD EPYC).", "ωB97X-D3(BJ) relaxations and vibrations, and single points in four functionals, in PySCF (8 atoms): 1,124 s on 16 vCPUs (Intel Xeon).", "search for a reaction's path, with the learned potential OrbMol-v2, 2 runs (8 atoms): 96 to 258 s each on 16 vCPUs (AMD EPYC, Intel Xeon).", "ωB97X-D3(BJ) saddle search and vibrations, and single points in four functionals, in PySCF, 3 runs (8 atoms): 2,881 to 4,697 s each on 16 vCPUs (AMD EPYC).", "ωB97X-D3(BJ) relaxation of a complex, in PySCF, 2 runs (8 atoms): 457 to 541 s each on 16 vCPUs (AMD EPYC).", "ωB97X-D3(BJ) relaxation of a complex, its vibrations, and single points in four functionals, in PySCF, 2 runs (8 atoms): 1,265 to 1,815 s each on 16 vCPUs (AMD EPYC).", "CCSD(T) in a triple-zeta basis, and MP2 in that and a quadruple-zeta one, in PySCF, 2 runs (8 atoms): 5,460 to 5,715 s each on 32 vCPUs (AMD EPYC, Intel Xeon).", "ωB97X-D3(BJ) single points along a path, in PySCF (8 atoms): 307 s on 16 vCPUs (AMD EPYC).", "CCSD(T) in a triple-zeta basis, and MP2 in that and a quadruple-zeta one, in PySCF (5 atoms): 2,501 s on 16 vCPUs (AMD EPYC).", "CCSD(T) in a triple-zeta basis, and MP2 in that and a quadruple-zeta one, in PySCF (3 atoms): 40 s on 4 vCPUs (AMD EPYC)."]}